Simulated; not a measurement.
{"formula": "Li4(O2)9", "space_group": "P2_1/c", "property": "magnetic ground state among collinear orders", "method": {"name": "r²SCAN", "program": "dft", "known_error": "On insulators without a U in our tests, it told rightly whether a magnet has a net moment or is an antiferromagnet in 124 of 135, missed measured ordered moments by 0.4 μB on average, and gave an order to 9 of 22 that really have none. Its competing phases and elements may have used one too. Put on one zero, their energies agreed within 0.13 meV per atom in nine of ten, but about one magnetic run in fifty ended in another state."}, "notes": ["The formula unit of a net moment is Li₂O₉.", "The moments are spins alone, and a site's is that within a sphere whose radius is about 0.4 of its atom's shortest bond.", "A label such as O1 counts that element's sites, in the structure's order.", "Where the moments lie on non-metals, the gap in r²SCAN can be far narrower than a hybrid functional's."], "caution": "Some of these results are doubtful; see the notes after them.", "values": {"magnetic_order": "ferromagnetic", "kind_of_order_is_decided_in_this_method": false, "net_moment_μB_per_formula_unit": 7.0, "magnetisation_T": 0.52, "site_moments_μB": {"O1": 0.53, "O2": 0.53, "O3": 0.53, "O4": 0.33, "O5": 0.32, "O6": 0.36, "O7": 0.57, "O8": 0.57, "O9": 0.44}, "list_of_orders": [{"order": "spins opposed in none of the O2–O9 pairs at 2.72 Å, none of the O3–O9 pairs at 2.78 Å, none of the O5–O6 pairs at 2.78 Å and all of the O4–O6 pairs at 2.85 Å", "energy_meV_per_magnetic_atom": -2.4}, {"order": "spins opposed in none of the O2–O9 pairs at 2.72 Å, none of the O3–O9 pairs at 2.78 Å, all of the O5–O6 pairs at 2.78 Å and none of the O4–O6 pairs at 2.85 Å", "energy_meV_per_magnetic_atom": -2.4}, {"order": "parallel spins", "energy_meV_per_magnetic_atom": 0}]}, "structure": {"cell": {"a": 4.718, "b": 12.468, "c": 11.308, "beta": 110.67}, "sites": [["Li", "4e", 0.0414, 0.1179, 0.1938], ["Li", "4e", 0.2861, 0.5498, 0.0978], ["O", "4e", -0.0723, 0.2148, 0.4844], ["O", "4e", 0.1924, 0.767, 0.9542], ["O", "4e", 0.051, 0.4984, 0.4571], ["O", "4e", 0.1318, 0.0035, 0.4191], ["O", "4e", 0.2751, 0.4557, 0.8487], ["O", "4e", 0.335, 0.6207, 0.2688], ["O", "4e", 0.2349, 0.1839, 0.8022], ["O", "4e", 0.4156, 0.1309, 0.7739], ["O", "4e", 0.4091, 0.1483, 0.148]], "relaxed_in": "r²SCAN", "starting_structure": "a guess, made by putting other elements into another crystal's structure, and relaxing or resizing it with learned potentials"}, "ground_state": {"method": "r²SCAN", "program": "dft", "energy_above_hull_meV_per_atom": 93}, "notes_on_the_results": {"notes": ["By their coarse meshes of k-points, the list's energies can be several meV off.", "The crystal's relaxation moved far from the starting structure.", "The magnetic order is undecided, since the lowest states are too close to rank with confidence. One of them has opposed spins and no net moment, and the values are for another.", "No state is clearly lower than this one, of those found from 31 collinear starts. The list's distances and energies, per O, are from rougher runs with fewer k-points, on one structure from earlier in the search, far from the final one. With the two compared states relaxed and with the full k-points, the best other state lies 0.4 meV per O lower. That is so slight that parallel spins are shown by convention. The gap depends on the order: in r²SCAN and on the same k-points, another state, with opposed spins and no net moment, has a gap that is 0.20 eV wider. The list leaves out further states, from +4.5 up."]}}